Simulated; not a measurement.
{"series": "O replaced by 2 Br (3 for each (1×1) cell), on bare (-111) faces of the class: oxide", "what_changes": "the material, and with it the slab's cell and thickness", "about": "These values are gathered from the members' own records, and the series may have further members that aren't given here. A pair of members is compared in the methods that have both. The methods disagree on it if two put it in opposite orders, each by more than any stated margin, and it's otherwise too close to tell if one is within that margin. Signs are counted likewise. A percentage is null where the mean size is within the margin. Agreement between methods doesn't show that they're right.", "quantities": [{"quantity": "the mean energy of O(surface) + 2 HBr(g) → 2 Br(surface) + H₂O(g), in eV", "methods_and_checks": ["r²SCAN+rVV10, on the lowest structures that a search on learned potentials and DFT's relaxations found. A mean or a change counts from the starting surface. RPBE, rev-vdW-DF2 and HSE06 are single points on the r²SCAN+rVV10 structures and lattice, and of those only rev-vdW-DF2 has dispersion. The cell keeps the untreated lattice, so a modified layer can be strained. Energies have no zero-point, thermal or spin–orbit terms, and none is a barrier. These values haven't been checked against measurements."], "members": [{"member": "bare monoclinic HfO₂(-111), at 6.9 per nm²", "note": "Back bonds broken in the cell, besides those of the atoms that were exchanged: 3. Added atoms that lie beneath a neighbour: 5. Atoms other than H, N, O, S and halogens that lie over 1.2 Å from the starting places that they best match: 2 Hf (up to 6.1 Å; 2 lifted by over 1.5 Å, and at most 4.3).", "r²SCAN+rVV10": -0.7, "RPBE": -0.03, "rev-vdW-DF2": -0.54, "HSE06": -0.44}, {"member": "bare monoclinic ZrO₂(-111), at 6.8 per nm²", "note": "Back bonds broken in the cell, besides those of the atoms that were exchanged: 3. Added atoms that lie beneath a neighbour: 5. Atoms other than H, N, O, S and halogens that lie over 1.2 Å from the starting places that they best match: 2 Zr (up to 6.2 Å; 2 lifted by over 1.5 Å, and at most 4.3).", "r²SCAN+rVV10": -0.82, "RPBE": -0.15, "rev-vdW-DF2": -0.65, "HSE06": -0.56}], "agreement": {"margin": 0.03, "all methods": {"on_each_member's_sign": {"agree": 1, "disagree": 0, "too_close_to_tell": 1}, "on_each_pair's_order": {"agree": 1, "disagree": 0}}, "RPBE against r²SCAN+rVV10": {"on_each_member's_sign": {"agree": 1, "disagree": 0, "too_close_to_tell": 1}, "on_each_pair's_order": {"agree": 1, "disagree": 0}, "mean_difference": 0.67, "mean_absolute_difference_as_percent_of_the_mean_size": 88.2, "mean_absolute_difference_in_changes_between_members_as_percent_of_their_mean_size": 0.0}, "rev-vdW-DF2 against r²SCAN+rVV10": {"on_each_member's_sign": {"agree": 2, "disagree": 0}, "on_each_pair's_order": {"agree": 1, "disagree": 0}, "mean_difference": 0.165, "mean_absolute_difference_as_percent_of_the_mean_size": 21.7, "mean_absolute_difference_in_changes_between_members_as_percent_of_their_mean_size": 8.3}, "HSE06 against r²SCAN+rVV10": {"on_each_member's_sign": {"agree": 2, "disagree": 0}, "on_each_pair's_order": {"agree": 1, "disagree": 0}, "mean_difference": 0.26, "mean_absolute_difference_as_percent_of_the_mean_size": 34.2, "mean_absolute_difference_in_changes_between_members_as_percent_of_their_mean_size": 0.0}}}, {"quantity": "the rise of the vacuum level over the slab's inside, in eV", "methods_and_checks": ["r²SCAN+rVV10, on the lowest structures that a search on learned potentials and DFT's relaxations found. A mean or a change counts from the starting surface. RPBE, rev-vdW-DF2 and HSE06 are single points on the r²SCAN+rVV10 structures and lattice, and of those only rev-vdW-DF2 has dispersion. The cell keeps the untreated lattice, so a modified layer can be strained. Energies have no zero-point, thermal or spin–orbit terms, and none is a barrier. These values haven't been checked against measurements. A rebuilt layer's shift of levels depends on the structure that its search ended in, which all the methods share. In 76 such layers a second search moved it by a mean 22% (0.24 eV) in r²SCAN+rVV10, and by up to 2 eV, with a change of sign. It moved 78 plain overlayers' shifts by a mean 4%, and seven of those by 0.05 to 0.5 eV."], "members": [{"member": "bare monoclinic HfO₂(-111), at 6.9 per nm²", "r²SCAN+rVV10": 2.05, "RPBE": 2.01, "rev-vdW-DF2": 1.82, "HSE06": 2.15}, {"member": "bare monoclinic ZrO₂(-111), at 6.8 per nm²", "r²SCAN+rVV10": 2.07, "RPBE": 2.0, "rev-vdW-DF2": 1.83, "HSE06": 2.15}], "agreement": {"margin": 0.03, "all methods": {"on_each_member's_sign": {"agree": 2, "disagree": 0}, "on_each_pair's_order": {"agree": 0, "disagree": 0, "too_close_to_tell": 1}}, "RPBE against r²SCAN+rVV10": {"on_each_member's_sign": {"agree": 2, "disagree": 0}, "on_each_pair's_order": {"agree": 0, "disagree": 0, "too_close_to_tell": 1}, "mean_difference": -0.055, "mean_absolute_difference_as_percent_of_the_mean_size": 2.7, "mean_absolute_difference_in_changes_between_members_as_percent_of_their_mean_size": null}, "rev-vdW-DF2 against r²SCAN+rVV10": {"on_each_member's_sign": {"agree": 2, "disagree": 0}, "on_each_pair's_order": {"agree": 0, "disagree": 0, "too_close_to_tell": 1}, "mean_difference": -0.235, "mean_absolute_difference_as_percent_of_the_mean_size": 11.4, "mean_absolute_difference_in_changes_between_members_as_percent_of_their_mean_size": null}, "HSE06 against r²SCAN+rVV10": {"on_each_member's_sign": {"agree": 2, "disagree": 0}, "on_each_pair's_order": {"agree": 0, "disagree": 0, "too_close_to_tell": 1}, "mean_difference": 0.09, "mean_absolute_difference_as_percent_of_the_mean_size": 4.4, "mean_absolute_difference_in_changes_between_members_as_percent_of_their_mean_size": null}}}]}